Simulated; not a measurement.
{"formula": "Cs2Rb4Be2O5", "space_group": "C2/m", "property": "band gap", "method": {"name": "HSE06, without phonons or spin–orbit coupling, but for the values that name the coupling", "program": "dft", "known_error": "In our tests on 150 semiconductors to which it gave 1 to 4 eV, HSE06 missed the measured gap by 0.3 eV on average, and was up to about 1 eV too narrow in ionic ones."}, "values": {"band_gap_eV": 3.79, "gap_type": "direct", "valence_top_at": "Γ", "conduction_bottom_at": "Γ", "least_direct_gap_eV": 3.79, "band_gap_with_spin_orbit_eV": 3.79}, "structure": {"cell": {"a": 6.86, "b": 11.573, "c": 6.694, "beta": 97.2}, "sites": [["Cs", "4i", 0.3456, 0, 0.6982], ["Rb", "4g", 0, 0.2363, 0], ["Rb", "4h", 0, 0.2235, 0.5], ["Be", "4i", 0.1787, 0, 0.1782], ["O", "2a", 0, 0, 0], ["O", "8j", 0.2312, 0.3824, 0.7352]], "relaxed_in": "r²SCAN", "starting_structure": "a guess, made by putting other elements into another crystal's structure, and relaxing or resizing it with learned potentials"}, "ground_state": {"method": "r²SCAN", "program": "dft", "energy_above_hull_meV_per_atom": 4, "band_gap_eV": 2.97, "magnetic_order": "none"}, "notes_on_the_results": {"notes": ["Spin–orbit coupling doesn't change the gap in r²SCAN on this structure, and so is taken not to change HSE06's."]}, "run_times": {"this_property": ["HSE06 single point with band energies (13 atoms, 36 k-points, bands at 3 k-points): 6 s on 16 vCPUs (AMD EPYC).", "r²SCAN+SOC single point with band energies (13 atoms, 36 k-points, with a search for the band edges over many further k-points): 13 s on 16 vCPUs (Intel Xeon).", "Together these used 5.1 vCPU-minutes.", "Of these, the runs added for a study of the band edges with spin–orbit coupling (methods run: r²SCAN+SOC) used 3.5 vCPU-minutes.", "A calculation may also rest on runs that weren't added for it."]}}